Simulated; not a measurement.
{"material": "Fm-3m Pd(111) on R-3c TeO₃(0001)", "family": "metals on semiconductors and insulators", "design": {"substrate": "TeO3", "film": "Pd", "fit": 1}, "method": "One abrupt interface between two stoichiometric slabs in vacuum, at 0 K, with the film strained to the substrate. Indices are on the axes of each space group's standard setting. Each crystal was relaxed beforehand in r²SCAN+rVV10 in VASP. The learned potential PET-MAD ranked its faces and endings, and with D3 chose the arrangement, and but for magnetic metals and some other magnets set the film's thinning and inner displacements and each slab's far face, which DFT holds as they are. r²SCAN+rVV10 in our DFT code (PAW, 480 eV, dipole correction) relaxed up to 6 Å on each side of the interface, and the same atoms of each slab alone, for up to three pairs of endings. The values are those of the pair with the highest work of separation less the cost of its two cuts, which is the potential's less what the bare slabs gain in DFT. Band edges are those of the unstrained bulk crystals in HSE06, plus any spin–orbit shift from r²SCAN in VASP, lined up by the atoms' potentials in each slab's middle, and followed to the interface along any field there.", "check_against_measurements": {"summary": "The barriers were compared with published measurements on 249 pairs, whatever face was measured and with a pair's two barriers related by its measured gap, and were 0.45 eV off for electrons and 0.53 for holes (root mean square), with the largest misses on wide gaps. Their differences between two substrates under one metal beat predicting none, though for electrons only narrowly without the gaps of over 5 eV, but those between two metals on one substrate didn't: they were 0.44 eV off against 0.38, though 70% of those measured at 0.2 eV or more had the right sign. The works were compared with those of 62 pairs, mostly from liquid drops on ceramics or glass and then raised by 28% (the median by which the solid metals' calculated surface energies exceed their liquids' measured surface tensions), and were 0.76 J/m² too high on average, most of all on nitrides, SiC and diamond, and their differences were worse than predicting none (1.04 against 0.54 J/m²). The dipole is unchecked. Where two metals' barriers were calculated to differ by 0.65 eV or more, the measured difference was typically a third of that, so a ranking of metals is the calculation's, and may not hold in real contacts. The 25 electron barriers that were calculated at 0.6 eV or less, with 1.5 eV or more for holes, were 0.5 eV too low on average. About a fifth of the library was added after this comparison: most of its magnets, ordered alloys and semimetals, every crystal of over 24 atoms, and those with Pr, Nd or a noble gas. Eleven electron barriers with those metals, seven of them Cr's, were then 0.77 eV off, or 0.43 without Cr on BN, which was 2.2 eV too low. Three more were stopped unfinished.", "properties": {"electron barrier": {"bar": "missed, with an error in a change of substrate of 0.63 eV, against a bar of 0.40 and 1.31 for predicting no change", "least_change_taken_as_resolved": "0.65 eV"}, "hole barrier": {"bar": "missed, with an error in a change of substrate of 0.80 eV, against a bar of 0.40 and 1.71 for predicting no change", "least_change_taken_as_resolved": "0.8 eV"}}, "failed": {"a barrier's change between two metals on one substrate": "an error of 0.44 eV, against a bar of 0.40 and 0.38 for predicting no change", "work of separation": "an error in a change of 1.04 J/m², against a bar of 0.45 and 0.54 for predicting no change"}}, "known_limit": "Against measurements of liquid metals on crystals with a gap, this method's works of separation did worse than predicting no change. They are those of ideal, clean faces, and can be many times the measured ones, above all on diamond, SiC and nitrides. Our DFT code often warns that a k-mesh, which is shifted off Γ, lacks the crystal's symmetry. For 107 bulk crystals with that warning, the HSE06 gaps were within 0.1 eV of VASP's. Its effect on the slabs is untested.", "warnings": ["Nothing tests how far the two crystals would react in time, or whether this interface could be grown. Other faces, endings or oxygen contents can give very different values."], "caution": "Some of these results are doubtful; see the notes after them.", "substrate": {"formula": "TeO3", "space_group": "R-3c", "lattice_lengths_A": [4.883, 4.883, 13.041], "face": "(0001)", "cells_in_the_ending": 2, "outer_planes_before_relaxing": "O₃, Te₂ at 1.1 Å, O₆ at 2.2 Å", "on_the_relaxed_bare_face": "each element's outermost atom lies at a depth of 0.0 Å for O and 1.4 Å for Te", "hse06_gap_eV": 3.15, "r2scan_rvv10_gap_without_spin_orbit_coupling_eV": 2.13, "spin_orbit_coupling_included": true, "bare_ionisation_energy_eV": 11.27, "bare_electron_affinity_eV": 8.13}, "film": {"formula": "Pd", "space_group": "Fm-3m", "lattice_lengths_A": [3.897, 3.897, 3.897], "face": "(111)", "cells_in_the_ending": 1, "outer_planes_before_relaxing": "Pd, Pd at 2.3 Å", "note": "The lattice lengths are the unstrained crystal's, and the bare levels the strained film's.", "bare_work_function_eV": 5.28}, "fit": "6 cells of Pd(111) on 2 of TeO₃(0001), with [1-21] along [2-1-10], in 41.3 Å² and 108 atoms; the film is strained by +2.3% and +2.3% in the plane and −2.0% along its normal", "values": {"electron_barrier_eV": -0.06, "hole_barrier_eV": 3.21, "work_of_separation_J_per_m2": 2.73, "shortest_distance_across_A": 1.97, "interface_dipole_eV": -2.79}, "standard_errors": {"electron_barrier_eV": 0.2, "hole_barrier_eV": 0.2, "interface_dipole_eV": 0.2}, "definitions": {"electron_barrier_eV": "The substrate's conduction edge less the Fermi level.", "hole_barrier_eV": "The Fermi level less the substrate's valence edge.", "work_of_separation_J_per_m2": "The energy to part the interface into two relaxed slabs, with the film still strained.", "shortest_distance_across_A": "The shortest distance between an atom of the substrate and one of the film.", "interface_dipole_eV": "How far joining raises the film's levels against the substrate's, from where a common vacuum level puts them.", "standard_errors": "Rough allowances for tied endings, a field in a slab, charge in r²SCAN's bands or a semimetal's gap on the k-mesh. They aren't statistical, and leave out the method's own error."}, "search": ["the learned potential PET-MAD, with D3's dispersion, relaxed 32 placings of 2 pairs of endings, and has a work of separation of 2.90 J/m² for this one", "TeO₃(0001) is made neutral by a partly filled outer plane, and ends, before relaxing and in 2 cells of its face, in O₃, Te₂ at 1.1 Å, O₆ at 2.2 Å"], "other_endings": ["in the same DFT with TeO₃ ending in Te, O₆ at 1.1 Å, Te₂ at 2.2 Å, which ranks 1.14 J/m² behind: electron barrier 0.86 eV, hole barrier 2.28 eV, dipole −0.61 eV and work of separation 1.88 J/m², with a bare ionisation energy of 8.17 eV for TeO₃ and Pd–O nearest across (its joined cell's furthest atom, of O, moved 0.39 Å; less sure, for a field in a slab and states deep in a bare slab's gap)"], "bonding": "shortest distance across 1.97 Å (Pd–O, the film's atom first); contacts within 1.17 times their covalent radii and 0.7 Å of both atoms' shortest: Pd–O 19.4 per nm² at 1.97–2.22 Å, Pd–Te 2.4 per nm² at 2.90 Å", "structure": {"cell_A": [[2.442, 4.229, 0.0], [-7.325, 4.229, 0.0], [0.0, 0.0, 46.08]], "symbols": "O O O Te Te O O O O O O Te Te O O O O O O Te Te O O O O O O Te Te O O O O O O Te Te O O O O O O Te Te O O O O O O Te Te O O O O O O Te Te O O O O O O Te Te O O O Pd Pd Pd Pd Pd Pd Pd Pd Pd Pd Pd Pd Pd Pd Pd Pd Pd Pd Pd Pd Pd Pd Pd Pd Pd Pd Pd Pd Pd Pd Pd Pd Pd Pd Pd Pd", "substrate_atoms": 72, "positions_from_the_learned_potential_A": [[1.72, 4.54, 7.19], [0.35, 1.13, 7.0], [-3.0, 1.97, 6.62], [-2.31, 1.37, 8.18], [-5.03, 5.65, 8.16], [-3.27, 2.68, 9.25], [-5.61, 4.11, 9.11], [-3.31, 5.72, 9.18], [1.57, 2.76, 9.29], [-0.69, 4.1, 9.03], [-0.81, 1.51, 9.36], [-2.43, 6.99, 10.34], [0.01, 2.85, 10.43], [-4.03, 7.14, 11.43], [-1.71, 5.59, 11.43], [-4.03, 4.13, 11.42], [-1.59, 2.91, 11.45], [0.75, 1.42, 11.47], [0.86, 4.2, 11.46], [-7.31, 4.23, 12.58], [-2.46, 4.23, 12.57], [-0.88, 1.3, 13.66], [-3.13, 2.82, 13.66], [-0.88, 4.34, 13.66], [-3.32, 5.53, 13.66], [-5.57, 7.05, 13.66], [-5.76, 4.34, 13.66], [-2.44, 1.41, 14.75], [-4.88, 5.64, 14.75], [-1.56, 5.75, 15.83], [0.69, 4.23, 15.83], [-1.56, 2.71, 15.83], [0.88, 1.52, 15.83], [-4.2, 4.23, 15.83], [-4.01, 6.94, 15.83], [-4.88, 2.82, 16.92], [-0.0, 2.82, 16.92], [-5.76, 4.12, 18.01], [-0.69, 1.41, 18.01], [1.56, 2.93, 18.01], [-0.88, 4.12, 18.01], [-3.13, 5.64, 18.01], [-3.32, 2.93, 18.01], [-0.0, 0.0, 19.1], [-2.44, 4.23, 19.1], [0.88, 4.34, 20.18], [-4.2, 7.05, 20.18], [-6.45, 5.53, 20.18], [-4.01, 4.34, 20.18], [-1.76, 2.82, 20.18], [-1.56, 5.53, 20.18], [-0.0, 5.64, 21.27], [-4.88, 5.64, 21.26], [-3.31, 2.76, 22.38], [-5.63, 4.26, 22.42], [-3.32, 5.71, 22.42], [-5.7, 6.96, 22.41], [-0.74, 4.22, 22.37], [-0.84, 1.45, 22.38], [-4.89, 2.84, 23.46], [0.01, 2.81, 23.43], [-3.98, 7.1, 24.72], [-1.67, 5.72, 24.6], [-4.04, 4.17, 24.65], [-1.59, 2.78, 24.55], [0.72, 1.46, 24.72], [0.77, 4.11, 24.6], [-0.01, 0.01, 25.72], [-2.36, 4.21, 25.56], [-2.82, 2.72, 27.41], [-2.96, 5.63, 27.5], [-5.71, 4.39, 27.02], [-0.41, 1.41, 39.46], [-6.92, 4.23, 37.25], [-3.67, 7.05, 35.08], [-0.4, 1.43, 32.89], [-6.92, 4.26, 30.7], [-6.15, 5.72, 28.49], [-2.85, 2.82, 39.46], [-2.04, 1.41, 37.25], [1.22, 4.23, 35.08], [-2.85, 2.81, 32.9], [-2.03, 1.4, 30.69], [-1.11, 2.8, 28.48], [-0.41, 4.23, 39.46], [0.4, 2.82, 37.25], [-6.11, 5.64, 35.08], [-0.4, 4.23, 32.88], [0.43, 2.84, 30.63], [1.22, 4.28, 28.4], [-5.29, 4.23, 39.46], [-4.48, 2.82, 37.25], [-1.23, 5.64, 35.08], [-5.29, 4.24, 32.89], [-4.49, 2.81, 30.73], [-3.74, 4.18, 28.62], [-2.85, 5.64, 39.46], [-2.04, 4.23, 37.25], [-1.23, 2.82, 35.08], [-2.86, 5.63, 32.9], [-2.03, 4.21, 30.72], [-1.19, 5.51, 28.53], [-5.29, 7.05, 39.46], [-4.48, 5.64, 37.25], [-3.67, 4.23, 35.08], [-5.29, 7.06, 32.88], [-4.46, 5.67, 30.68], [-3.79, 7.14, 28.48]], "relaxed_positions_A": [[1.72, 4.54, 7.19], [0.35, 1.13, 7.0], [-3.0, 1.97, 6.62], [-2.31, 1.37, 8.18], [-5.03, 5.65, 8.16], [-3.27, 2.68, 9.25], [-5.61, 4.11, 9.11], [-3.31, 5.72, 9.18], [1.57, 2.76, 9.29], [-0.69, 4.1, 9.03], [-0.81, 1.51, 9.36], [-2.43, 6.99, 10.34], [0.01, 2.85, 10.43], [-4.03, 7.14, 11.43], [-1.71, 5.59, 11.43], [-4.03, 4.13, 11.42], [-1.59, 2.91, 11.45], [0.75, 1.42, 11.47], [0.86, 4.2, 11.46], [-7.31, 4.23, 12.58], [-2.46, 4.23, 12.57], [-0.88, 1.3, 13.66], [-3.13, 2.82, 13.66], [-0.88, 4.34, 13.66], [-3.32, 5.53, 13.66], [-5.57, 7.05, 13.66], [-5.76, 4.34, 13.66], [-2.44, 1.41, 14.75], [-4.88, 5.64, 14.75], [-1.56, 5.75, 15.83], [0.69, 4.23, 15.83], [-1.56, 2.71, 15.83], [0.88, 1.52, 15.83], [-4.2, 4.23, 15.83], [-4.01, 6.94, 15.83], [-4.88, 2.82, 16.92], [0.0, 2.82, 16.92], [-5.76, 4.12, 18.01], [-0.69, 1.41, 18.01], [1.56, 2.93, 18.01], [-0.88, 4.12, 18.01], [-3.13, 5.64, 18.01], [-3.32, 2.93, 18.01], [0.0, 0.0, 19.1], [-2.44, 4.23, 19.1], [0.88, 4.34, 20.18], [-4.2, 7.05, 20.18], [-6.45, 5.53, 20.18], [-4.01, 4.34, 20.18], [-1.76, 2.82, 20.18], [-1.56, 5.53, 20.18], [-0.0, 5.64, 21.29], [-4.88, 5.64, 21.28], [-3.33, 2.74, 22.36], [-5.6, 4.25, 22.4], [-3.33, 5.74, 22.4], [-5.74, 6.94, 22.39], [-0.72, 4.22, 22.34], [-0.86, 1.49, 22.36], [-4.89, 2.83, 23.47], [0.0, 2.81, 23.46], [-3.98, 7.13, 24.68], [-1.71, 5.69, 24.57], [-4.02, 4.13, 24.63], [-1.59, 2.8, 24.53], [0.69, 1.45, 24.67], [0.78, 4.09, 24.59], [0.03, 0.02, 25.75], [-2.37, 4.19, 25.59], [-2.8, 2.71, 27.31], [-2.96, 5.64, 27.45], [-5.69, 4.45, 26.91], [-0.38, 1.42, 39.43], [-6.89, 4.24, 37.23], [-3.64, 7.06, 35.05], [-0.38, 1.44, 32.85], [-6.89, 4.27, 30.66], [-6.13, 5.73, 28.46], [-2.83, 2.83, 39.43], [-2.01, 1.42, 37.23], [1.24, 4.24, 35.05], [-2.83, 2.82, 32.87], [-2.01, 1.41, 30.67], [-1.11, 2.8, 28.47], [-0.38, 4.24, 39.43], [0.43, 2.83, 37.23], [-6.08, 5.65, 35.05], [-0.37, 4.22, 32.87], [0.46, 2.84, 30.6], [1.24, 4.29, 28.38], [-5.27, 4.24, 39.43], [-4.45, 2.83, 37.23], [-1.2, 5.65, 35.05], [-5.27, 4.25, 32.86], [-4.47, 2.81, 30.7], [-3.72, 4.16, 28.59], [-2.83, 5.65, 39.43], [-2.01, 4.24, 37.23], [-1.2, 2.83, 35.05], [-2.83, 5.64, 32.87], [-1.99, 4.22, 30.7], [-1.16, 5.5, 28.47], [-5.27, 7.06, 39.43], [-4.45, 5.65, 37.23], [-3.64, 4.24, 35.05], [-5.27, 7.07, 32.85], [-4.43, 5.67, 30.65], [-3.77, 7.15, 28.43]], "largest_force_eV_per_A": 0.032}, "notes_on_the_results": {"warnings": ["Alone, the slab of TeO₃ carries a field, by which its bare levels were moved 0.31 eV.", "Alone, the slab of TeO₃ has states deep in its gap, as a face that isn't fully reconstructed does. Its bare levels, the dipole and the work may therefore be far from a real surface's, and so may the line-up where the crystals hardly bond.", "The Fermi level has reached r²SCAN's own conduction band, whose carriers hold it back, so the barriers are less sure. The edges are read just behind the relaxed atoms.", "A negative barrier's size isn't reliable, since the edges were corrected after the charge had settled, and the k-mesh misses the band's extremum. It means that there is little or no barrier, and that the other is about the gap.", "Alone, the slab of TeO₃ has rearranged, moving an atom of O by 1.6 Å. Its bare levels are that slab's, and the work is measured against it."]}, "run_times": ["structure search with the learned potential PET-MAD and D3 (108 atoms): 341 s on 16 vCPUs (AMD EPYC).", "r²SCAN+rVV10 potentials and edges of a bulk crystal in our DFT code (8 atoms): 7 s on 16 vCPUs (Intel Xeon).", "HSE06 band edges of a bulk crystal in our DFT code (8 atoms): 11 s on 16 vCPUs (AMD EPYC).", "r²SCAN+rVV10 relaxation of a slab in our DFT code, 5 runs (36 to 108 atoms): 23 to 266 s each on 16 vCPUs (AMD EPYC, Intel Xeon).", "r²SCAN+rVV10 single point of a slab in our DFT code, 5 runs (36 to 108 atoms): 63 to 506 s each on 16 vCPUs (AMD EPYC)."]}